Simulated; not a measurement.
{"series": "Core-level shifts of the host's atoms around a guest on a site of O next to N on a site of O in anatase TiO₂", "what_changes": "the guest and the charge, and with them at times the shape or the kind of site", "about": "These values are gathered from the members' own records, and the series may have further members that aren't given here. A pair of members is compared in the methods that have both. The methods disagree on it if two put it in opposite orders, each by more than any stated margin, and it's otherwise too close to tell if one is within that margin. Signs are counted likewise. A percentage is null where the mean size is within the margin. Agreement between methods doesn't show that they're right.", "quantities": [{"quantity": "the Ti 2p shift of the defect's own Ti, or else of the one whose bonds it changes most, or if our count of bonds finds none, of the one within 5.5 Å that has the largest initial-state shift, against its own site in the perfect crystal (or, if it's on none, the mean of the sites), in eV", "methods_and_checks": ["Each is a ΔSCF shift in VASP, with a whole core hole, on r²SCAN's structure in a cell of 162 sites, and is positive for a higher binding energy. A small v is a vacancy. This method missed its lab check: r²SCAN's shifts of hosts' atoms were a mean 56% off those measured for the same bonds at surfaces, at interfaces and in films, mostly too large at charged defects and too small at neutral ones, and its shifts of guests were 89% off. That of Si–H in silicon had the wrong sign, and no metal's line was checked."], "members": [{"member": "F_O–N_O(0)", "note": "The Ti is on or near a site of its own, 1.9 Å from the nearest part of the defect, and has 4 O at 1.82 to 2.09 Å, 1 N at 1.91 Å and 1 F at 2.08 Å.", "r²SCAN": -0.69, "HSE06": -0.83, "PBEsol": -0.61}, {"member": "N_O–N_O(+2)", "note": "The Ti is on or near a site of its own, 2.0 Å from the nearest part of the defect, and has 4 O at 1.87 to 1.91 Å and 2 N at 1.99 to 2.14 Å.", "r²SCAN": -0.68, "HSE06": -0.85, "PBEsol": -0.61}], "agreement": {"margin": 0.1, "all methods": {"on_each_member's_sign": {"agree": 2, "disagree": 0}, "on_each_pair's_order": {"agree": 0, "disagree": 0, "too_close_to_tell": 1}}, "HSE06 against r²SCAN": {"on_each_member's_sign": {"agree": 2, "disagree": 0}, "on_each_pair's_order": {"agree": 0, "disagree": 0, "too_close_to_tell": 1}, "mean_difference": -0.155, "mean_absolute_difference_as_percent_of_the_mean_size": 22.6, "mean_absolute_difference_in_changes_between_members_as_percent_of_their_mean_size": null}, "PBEsol against r²SCAN": {"on_each_member's_sign": {"agree": 2, "disagree": 0}, "on_each_pair's_order": {"agree": 0, "disagree": 0, "too_close_to_tell": 1}, "mean_difference": 0.075, "mean_absolute_difference_as_percent_of_the_mean_size": 10.9, "mean_absolute_difference_in_changes_between_members_as_percent_of_their_mean_size": null}}}]}